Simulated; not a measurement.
{"series": "Cu clusters on bare WC(0001), ending in W", "what_changes": "the number of atoms", "about": "These values are gathered from the members' own records, and the series may have further members that aren't given here. A pair of members is compared in the methods that have both. The methods disagree on it if two put it in opposite orders, each by more than any stated margin, and it's otherwise too close to tell if one is within that margin. Signs are counted likewise. A percentage is null where the mean size is within the margin. Agreement between methods doesn't show that they're right.", "quantities": [{"quantity": "binding of the last atom, against a lone adatom, in eV", "methods_and_checks": ["Slab DFT in our DFT code, on the lowest flat and heaped clusters that a search with learned potentials and DFT found. Each semilocal method relaxed those, and any hybrid's or VASP's values are single points. A positive binding is a gain. One that breaks or much stretches a bond of the slab counts as reacted, and is used only where no other was found, or where most clusters react. A cluster is heaped if an atom sits on top of others, or stands over 1.2 Å above one and clearly further from the slab, so an upright one counts. Any other is called flat, and can be tilted, puckered or even three-dimensional. Either may be a saddle. This method missed our own marks against measurements. In r²SCAN+rVV10, dimers' binding on metals had a median error of 47% (0.09 eV; always guessing the measured median gives 34%), too strong in 6 of 14, with the right sign in 10 of 11 changes over 0.1 eV. Lone atoms' binding, nearly all on metals, had a median error of 26% (0.53 eV; always guessing the measured median gives 15%), too strong in 21 of 26, with the right sign in 48 of 62 changes over 0.1 eV. Whether the flat cluster of six is the lower gave the observed wetting in 50 of 59 pairs, and wrongly said 'wets' in 9 and 'does not wet' in 0, while guessing that metals alone are wetted gets 50. No nitride, silica or passivated face was among these. The search can miss a form's lowest cluster, and the slab, its mesh or a sheet's cell can be too small. A search of twice the effort from another seed, on 25 random pairs whose surface mostly stays intact, ended over 0.1 eV lower for 8 of 129 structures and as much higher for 1 (by at most 1.2 eV, or 11% of that one's binding against free atoms). It found 6 forms that the first hadn't, and missed 3. With a denser mesh (and a metal one layer thicker) or a wider sheet, the binding per atom of 12 clusters of four against free atoms moved by at most 0.09 eV (2%). Heaped less flat moved by at most 0.11 eV (10% of its mean size), but for one case whose new search missed the lowest heap, by 2.0 eV."], "members": [{"member": "2 atoms", "r²SCAN+rVV10": 0.01, "RPBE": 0.01, "PBEsol": 0.09}, {"member": "3 atoms", "r²SCAN+rVV10": 0.38, "RPBE": 0.33, "PBEsol": 0.44}, {"member": "4 atoms", "r²SCAN+rVV10": 0.28, "RPBE": 0.21, "PBEsol": 0.34}, {"member": "5 atoms", "r²SCAN+rVV10": 0.36, "RPBE": 0.31, "PBEsol": 0.42}, {"member": "6 atoms", "note": "Its own record lists doubts.", "r²SCAN+rVV10": 0.26, "RPBE": 0.19, "PBEsol": 0.33}], "agreement": {"margin": 0.05, "all methods": {"on_each_member's_sign": {"agree": 4, "disagree": 0, "too_close_to_tell": 1}, "on_each_pair's_order": {"agree": 8, "disagree": 0, "too_close_to_tell": 2}}, "RPBE against r²SCAN+rVV10": {"on_each_member's_sign": {"agree": 4, "disagree": 0, "too_close_to_tell": 1}, "on_each_pair's_order": {"agree": 8, "disagree": 0, "too_close_to_tell": 2}, "mean_difference": -0.048, "mean_absolute_difference_as_percent_of_the_mean_size": 18.6, "mean_absolute_difference_in_changes_between_members_as_percent_of_their_mean_size": 19.0}, "PBEsol against r²SCAN+rVV10": {"on_each_member's_sign": {"agree": 4, "disagree": 0, "too_close_to_tell": 1}, "on_each_pair's_order": {"agree": 8, "disagree": 0, "too_close_to_tell": 2}, "mean_difference": 0.066, "mean_absolute_difference_as_percent_of_the_mean_size": 25.6, "mean_absolute_difference_in_changes_between_members_as_percent_of_their_mean_size": 6.0}}}, {"quantity": "energy per atom over the bulk metal, in eV", "methods_and_checks": ["Slab DFT in our DFT code, on the lowest flat and heaped clusters that a search with learned potentials and DFT found. Each semilocal method relaxed those, and any hybrid's or VASP's values are single points. A positive binding is a gain. One that breaks or much stretches a bond of the slab counts as reacted, and is used only where no other was found, or where most clusters react. A cluster is heaped if an atom sits on top of others, or stands over 1.2 Å above one and clearly further from the slab, so an upright one counts. Any other is called flat, and can be tilted, puckered or even three-dimensional. Either may be a saddle. This method missed our own marks against measurements. In r²SCAN+rVV10, dimers' binding on metals had a median error of 47% (0.09 eV; always guessing the measured median gives 34%), too strong in 6 of 14, with the right sign in 10 of 11 changes over 0.1 eV. Lone atoms' binding, nearly all on metals, had a median error of 26% (0.53 eV; always guessing the measured median gives 15%), too strong in 21 of 26, with the right sign in 48 of 62 changes over 0.1 eV. Whether the flat cluster of six is the lower gave the observed wetting in 50 of 59 pairs, and wrongly said 'wets' in 9 and 'does not wet' in 0, while guessing that metals alone are wetted gets 50. No nitride, silica or passivated face was among these. The search can miss a form's lowest cluster, and the slab, its mesh or a sheet's cell can be too small. A search of twice the effort from another seed, on 25 random pairs whose surface mostly stays intact, ended over 0.1 eV lower for 8 of 129 structures and as much higher for 1 (by at most 1.2 eV, or 11% of that one's binding against free atoms). It found 6 forms that the first hadn't, and missed 3. With a denser mesh (and a metal one layer thicker) or a wider sheet, the binding per atom of 12 clusters of four against free atoms moved by at most 0.09 eV (2%). Heaped less flat moved by at most 0.11 eV (10% of its mean size), but for one case whose new search missed the lowest heap, by 2.0 eV."], "members": [{"member": "2 atoms", "r²SCAN+rVV10": 0.31, "RPBE": 0.13, "PBEsol": 0.28}, {"member": "3 atoms", "r²SCAN+rVV10": 0.18, "RPBE": 0.02, "PBEsol": 0.15}, {"member": "4 atoms", "r²SCAN+rVV10": 0.15, "RPBE": 0.0, "PBEsol": 0.11}, {"member": "5 atoms", "r²SCAN+rVV10": 0.11, "RPBE": -0.04, "PBEsol": 0.07}, {"member": "6 atoms", "note": "Its own record lists doubts.", "r²SCAN+rVV10": 0.1, "RPBE": -0.04, "PBEsol": 0.06}], "agreement": {"margin": 0.04, "all methods": {"on_each_member's_sign": {"agree": 1, "disagree": 0, "too_close_to_tell": 4}, "on_each_pair's_order": {"agree": 6, "disagree": 0, "too_close_to_tell": 4}}, "RPBE against r²SCAN+rVV10": {"on_each_member's_sign": {"agree": 1, "disagree": 0, "too_close_to_tell": 4}, "on_each_pair's_order": {"agree": 6, "disagree": 0, "too_close_to_tell": 4}, "mean_difference": -0.156, "mean_absolute_difference_as_percent_of_the_mean_size": 91.8, "mean_absolute_difference_in_changes_between_members_as_percent_of_their_mean_size": 18.4}, "PBEsol against r²SCAN+rVV10": {"on_each_member's_sign": {"agree": 5, "disagree": 0}, "on_each_pair's_order": {"agree": 7, "disagree": 0, "too_close_to_tell": 3}, "mean_difference": -0.036, "mean_absolute_difference_as_percent_of_the_mean_size": 21.2, "mean_absolute_difference_in_changes_between_members_as_percent_of_their_mean_size": 6.1}}}, {"quantity": "heaped less flat, for the whole cluster (positive if flat is lower), in eV", "methods_and_checks": ["Slab DFT in our DFT code, on the lowest flat and heaped clusters that a search with learned potentials and DFT found. Each semilocal method relaxed those, and any hybrid's or VASP's values are single points. A positive binding is a gain. One that breaks or much stretches a bond of the slab counts as reacted, and is used only where no other was found, or where most clusters react. A cluster is heaped if an atom sits on top of others, or stands over 1.2 Å above one and clearly further from the slab, so an upright one counts. Any other is called flat, and can be tilted, puckered or even three-dimensional. Either may be a saddle. This method missed our own marks against measurements. In r²SCAN+rVV10, dimers' binding on metals had a median error of 47% (0.09 eV; always guessing the measured median gives 34%), too strong in 6 of 14, with the right sign in 10 of 11 changes over 0.1 eV. Lone atoms' binding, nearly all on metals, had a median error of 26% (0.53 eV; always guessing the measured median gives 15%), too strong in 21 of 26, with the right sign in 48 of 62 changes over 0.1 eV. Whether the flat cluster of six is the lower gave the observed wetting in 50 of 59 pairs, and wrongly said 'wets' in 9 and 'does not wet' in 0, while guessing that metals alone are wetted gets 50. No nitride, silica or passivated face was among these. The search can miss a form's lowest cluster, and the slab, its mesh or a sheet's cell can be too small. A search of twice the effort from another seed, on 25 random pairs whose surface mostly stays intact, ended over 0.1 eV lower for 8 of 129 structures and as much higher for 1 (by at most 1.2 eV, or 11% of that one's binding against free atoms). It found 6 forms that the first hadn't, and missed 3. With a denser mesh (and a metal one layer thicker) or a wider sheet, the binding per atom of 12 clusters of four against free atoms moved by at most 0.09 eV (2%). Heaped less flat moved by at most 0.11 eV (10% of its mean size), but for one case whose new search missed the lowest heap, by 2.0 eV."], "members": [{"member": "3 atoms", "r²SCAN+rVV10": 1.71, "RPBE": 1.22, "PBEsol": 1.7}, {"member": "4 atoms", "r²SCAN+rVV10": 1.02, "RPBE": 0.69, "PBEsol": 1.02}, {"member": "5 atoms", "r²SCAN+rVV10": 1.01, "RPBE": 0.75, "PBEsol": 1.01}, {"member": "6 atoms", "note": "Its own record lists doubts.", "r²SCAN+rVV10": 0.8, "RPBE": 0.57, "PBEsol": 0.83}], "agreement": {"margin": 0.05, "all methods": {"on_each_member's_sign": {"agree": 4, "disagree": 0}, "on_each_pair's_order": {"agree": 5, "disagree": 0, "too_close_to_tell": 1}}, "RPBE against r²SCAN+rVV10": {"on_each_member's_sign": {"agree": 4, "disagree": 0}, "on_each_pair's_order": {"agree": 5, "disagree": 0, "too_close_to_tell": 1}, "mean_difference": -0.328, "mean_absolute_difference_as_percent_of_the_mean_size": 28.9, "mean_absolute_difference_in_changes_between_members_as_percent_of_their_mean_size": 31.0}, "PBEsol against r²SCAN+rVV10": {"on_each_member's_sign": {"agree": 4, "disagree": 0}, "on_each_pair's_order": {"agree": 5, "disagree": 0, "too_close_to_tell": 1}, "mean_difference": 0.005, "mean_absolute_difference_as_percent_of_the_mean_size": 0.9, "mean_absolute_difference_in_changes_between_members_as_percent_of_their_mean_size": 4.4}}}]}